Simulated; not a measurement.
{"property": "nucleation of a metal on a surface: a small cluster, flat against heaped", "metal": "Ir", "atoms": 5, "substrate": "bare AlN(10-10)", "series": ["Ir clusters on bare AlN(10-10), by the number of atoms", "Clusters of 5 atoms on bare AlN(10-10), by the metal", "Clusters of 5 Ir atoms, by the substrate"], "slab": "The slab was cut from the bulk crystal, with 4 bilayers and a bare, relaxed back. The lowest 2 are held. Its cell has 96 atoms.", "method": "Plane-wave PAW DFT, with a dipole correction, a 2×2 k-mesh and 0.03 eV of Gaussian smearing, from which the energies are extrapolated to none. r²SCAN+rVV10 (cutoff 570 eV) chose the structures. PBEsol (510 eV) and rev-vdW-DF2 (510 eV) relaxed those again wherever they give a value, with no wider search. All are on r²SCAN+rVV10's lattice. In the DFT code each final energy had a search for lower electronic states with collinear spins, which doesn't try every magnetic order. There is no spin–orbit, zero-point or thermal term, and no vibrations were calculated. The free atom is in each method's lowest state, which needn't be the real atom's.", "search": "The learned potentials PET-MAD-S v1.6.0 and PET-OMat-S v1.0.0 (with D3) and a third one relaxed 470 random, grown and altered starts, and any that split or came within 4.3 Å of its periodic image was dropped. r²SCAN+rVV10 at 450 eV on a 1×1 k-mesh shifted off Γ began to relax 22 of their low structures, and went on with 6, of which 2 had the full settings. A potential also chose some of the relaxations' steps, but every structure here ends on DFT's own forces (at most 0.06 eV/Å, or 0.08 in the other relaxed methods).", "definitions": "A cluster is heaped if an atom sits on top of others, or stands over 1.2 Å above one and clearly further from the slab, so an upright one counts. Any other is called flat, and can be tilted, puckered or even three-dimensional. Either may be a saddle. One under which a bond of the slab has parted counts apart, as reacted. Reactions, alloying and defects weren't searched for. But for their difference, the energies are of the lower of flat and heaped, and a positive binding is a gain.", "known_errors": "This method missed our own marks against measurements. In r²SCAN+rVV10, dimers' binding on metals had a median error of 47% (0.09 eV; always guessing the measured median gives 34%), too strong in 6 of 14, with the right sign in 10 of 11 changes over 0.1 eV. Lone atoms' binding, nearly all on metals, had a median error of 26% (0.53 eV; always guessing the measured median gives 15%), too strong in 21 of 26, with the right sign in 48 of 62 changes over 0.1 eV. Whether the flat cluster of six is the lower gave the observed wetting in 50 of 59 pairs, and wrongly said 'wets' in 9 and 'does not wet' in 0, while guessing that metals alone are wetted gets 50. No nitride, silica or passivated face was among these. A search of twice the effort from another seed, on 25 random pairs of this sort, ended over 0.1 eV lower for 8 of 129 structures and as much higher for 1 (by at most 1.2 eV, or 11% of that one's binding against free atoms). It found 6 forms that the first hadn't, and missed 3. With a denser mesh (and a metal one layer thicker) or a wider sheet, the binding per atom of 12 clusters of four against free atoms moved by at most 0.09 eV (2%). Heaped less flat moved by at most 0.11 eV (10% of its mean size), but for one case whose new search missed the lowest heap, by 2.0 eV.", "doubts": ["Some of these results are doubtful; see the notes after them."], "energies_eV": {"heaped less flat, for the whole cluster (positive if flat is lower)": {"r²SCAN+rVV10": 0.0, "PBEsol": -0.33, "rev-vdW-DF2": -0.31}, "binding per atom, against lone adatoms": {"r²SCAN+rVV10": 1.63, "PBEsol": 1.71, "rev-vdW-DF2": 1.67}, "binding of the last atom, against a lone adatom": {"r²SCAN+rVV10": 2.0, "PBEsol": 2.35, "rev-vdW-DF2": 2.16}, "energy per atom over the bulk metal": {"r²SCAN+rVV10": 2.11, "PBEsol": 2.15, "rev-vdW-DF2": 2.0}, "binding per atom, against free atoms": {"r²SCAN+rVV10": 5.47, "PBEsol": 6.23, "rev-vdW-DF2": 5.71}, "binding against two clusters, of 3 and 2 atoms": {"r²SCAN+rVV10": 1.84, "PBEsol": 2.14, "rev-vdW-DF2": 1.8}}, "agreement_on_the_sign": {"heaped less flat, for the whole cluster (positive if flat is lower)": "too close to tell, as a value is within 0.05 eV of zero", "binding per atom, against lone adatoms": "all 3 methods agree"}, "structures_in_r²SCAN+rVV10": {"surface_cell_ang": [[10.56, 0.0], [-4.69, 8.77]], "flat": {"shape": "planar", "raised_atoms": 0, "distances_between_neighbours_ang": [2.4, 2.47, 2.51, 2.54, 2.63, 3.19], "each_atom's_nearest_in_the_slab_ang": ["Al 2.61, Al 2.74", "N 2.07", "N 1.97", "N 1.99", "N 2.03"], "heights_over_the_clean_slab's_highest_atom_but_H_ang": [2.31, 1.7, 1.65, 1.65, 1.68], "largest_move_of_a_slab_atom_but_H_ang": 0.4, "bader_charge_e": -1.59, "atoms'_Hirshfeld_moments_muB": [1.1, 1.6, 0.1, 0.2, 1.6], "moment_of_the_cell_muB": 5.0, "highest_filled_and_lowest_empty_level_on_the_mesh_from_the_vacuum_eV": [-5.16, -4.41], "binding_within_the_cluster_lifted_off_and_frozen_eV": 14.48, "binding_of_that_frozen_cluster_to_the_slab_eV": 12.87, "distance_to_its_periodic_image_ang": 5.2, "atoms_from_its_middle_ang": ["Ir -0.05 -0.26 0.51", "Ir 2.11 -1.39 -0.10", "Ir -1.95 1.44 -0.15", "Ir -0.01 2.86 -0.15", "Ir -0.09 -2.65 -0.12"], "nearest_slab_atoms_ang": ["N -2.10 0.55 -1.89", "N 0.65 2.04 -1.84", "N 0.29 -3.90 -1.68", "N 3.00 -2.41 -1.65", "Al 1.45 0.32 -1.70", "Al -1.12 -1.07 -1.74", "Al -0.79 4.67 -1.67", "Al -1.01 1.86 -2.71", "Al -3.47 3.23 -1.72", "Al 1.34 -2.56 -2.60", "Al 1.77 3.33 -2.62", "Al -1.41 -4.03 -2.55", "Al 4.07 -1.10 -2.54", "N 0.45 -0.89 -2.76", "N -1.91 3.52 -2.70", "Al -3.81 0.34 -2.62", "N -2.27 -2.33 -2.63", "N 3.14 0.57 -2.62", "N 0.83 4.97 -2.63"]}, "heaped": {"shape": "three-dimensional", "raised_atoms": 2, "distances_between_neighbours_ang": [2.36, 2.36, 2.38, 2.44, 2.46, 2.46], "each_atom's_nearest_in_the_slab_ang": ["N 2.09", "N 2.09", "Al 3.10", "N 2.25, N 2.25, Al 2.51, Al 2.51", "Al 3.10"], "heights_over_the_clean_slab's_highest_atom_but_H_ang": [1.71, 1.71, 3.19, 1.62, 3.19], "largest_move_of_a_slab_atom_but_H_ang": 0.34, "bader_charge_e": -0.96, "atoms'_Hirshfeld_moments_muB": [0.2, 0.2, 1.1, 0.3, 1.1], "moment_of_the_cell_muB": 3.0, "highest_filled_and_lowest_empty_level_on_the_mesh_from_the_vacuum_eV": [-4.57, -3.92], "binding_within_the_cluster_lifted_off_and_frozen_eV": 17.19, "binding_of_that_frozen_cluster_to_the_slab_eV": 10.16, "distance_to_its_periodic_image_ang": 6.8, "atoms_from_its_middle_ang": ["Ir 1.71 -0.67 -0.58", "Ir -0.39 -1.79 -0.58", "Ir 0.87 0.97 0.91", "Ir -0.89 1.67 -0.66", "Ir -1.29 -0.18 0.91"], "nearest_slab_atoms_ang": ["N -0.15 -3.03 -2.23", "N 2.60 -1.56 -2.23", "N -2.45 1.45 -2.28", "N 0.16 2.84 -2.28", "Al -1.53 -0.22 -2.18", "Al 1.04 1.15 -2.18", "Al -1.41 2.64 -3.18", "Al 0.90 -1.69 -3.12", "Al -1.85 -3.19 -3.05", "Al 3.69 -0.23 -3.05", "N 0.03 -0.06 -3.26"]}}, "lone_adatom": {"binding_against_the_free_atom_eV": {"r²SCAN+rVV10": 3.84, "PBEsol": 4.52, "rev-vdW-DF2": 4.04}, "in_r²SCAN+rVV10": {"each_atom's_nearest_in_the_slab_ang": ["N 2.06, N 2.35"], "heights_over_the_clean_slab's_highest_atom_but_H_ang": [1.5], "largest_move_of_a_slab_atom_but_H_ang": 0.24, "bader_charge_e": -0.53, "atoms'_Hirshfeld_moments_muB": [0.8], "moment_of_the_cell_muB": 1.0, "highest_filled_and_lowest_empty_level_on_the_mesh_from_the_vacuum_eV": [-4.8, -3.4]}}, "free_atom's_unpaired_electrons": {"r²SCAN+rVV10": 3.0, "PBEsol": 3.0, "rev-vdW-DF2": 3.0, "HSE06+D3(BJ)": 3.0}, "bulk_metal_cohesive_energy_eV": {"r²SCAN+rVV10": 7.58, "PBEsol": 8.38, "rev-vdW-DF2": 7.71}, "clean_slab_in_r²SCAN+rVV10": {"band_edges_from_the_vacuum_on_a_2x2_mesh_through_Gamma_eV": [-5.83, -2.68]}, "other_runs": "Those of the lone adatom, the clean slab and the other references are in this pair's record of two atoms, and each smaller cluster's in its own.", "notes_on_the_results": {"doubts": ["With 4 and 5 Ir a learned potential gave a lower structure that came too near its periodic image, such as an endless chain, so a larger cell may hold a lower and longer shape."]}, "run_times": ["relaxations with a learned potential, and not DFT, 5 runs (101 atoms): 1 to 23 s each on one shared H100.", "search for a cluster's structures on the learned potential PET-MAD-S v1.6.0 (101 atoms): 316 s on 8 vCPUs (Intel Xeon).", "search for a cluster's structures on the learned potential PET-OMat-S v1.0.0 (101 atoms): 436 s on 8 vCPUs (AMD EPYC).", "r²SCAN+rVV10 points of a first look at a cluster, in the DFT code, 11 runs (101 atoms): 68 to 233 s each on 8 vCPUs (AMD EPYC, Intel Xeon).", "r²SCAN+rVV10 points of a first look at a cluster (first steps chosen on PET-MAD-S v1.6.0, corrected to them), in the DFT code, 6 runs (101 atoms): 86 to 234 s each on 8 vCPUs (AMD EPYC, Intel Xeon).", "r²SCAN+rVV10 points of a first look at a cluster (first steps chosen on PET-OMat-S v1.0.0, corrected to them), in the DFT code, 5 runs (101 atoms): 91 to 210 s each on 8 vCPUs (AMD EPYC, Intel Xeon).", "r²SCAN+rVV10 points that relax a cluster (first steps chosen on PET-OMat-S v1.0.0, corrected to them), in the DFT code, 2 runs (101 atoms): 42 to 117 s each on 8 vCPUs (AMD EPYC).", "r²SCAN+rVV10 points that relax a cluster, in the DFT code, 2 runs (101 atoms): 58 to 140 s each on 8 vCPUs (Intel Xeon).", "r²SCAN+rVV10 points that relax a cluster (first steps chosen on PET-MAD-S v1.6.0, corrected to them), in the DFT code, 2 runs (101 atoms): 47 to 104 s each on 8 vCPUs (AMD EPYC, Intel Xeon).", "r²SCAN+rVV10 points that relax a cluster, with the search for lower states (first steps chosen on PET-OMat-S v1.0.0, corrected to them), in the DFT code (101 atoms): 1,474 s on 16 vCPUs (AMD EPYC).", "r²SCAN+rVV10 points that relax a cluster, with the search for lower states, in the DFT code (101 atoms): 396 s on 16 vCPUs (AMD EPYC).", "PBEsol points that relax a cluster, with the search for lower states (first steps chosen on PET-OMat-S v1.0.0, corrected to them), in the DFT code (101 atoms): 413 s on 16 vCPUs (Intel Xeon).", "rev-vdW-DF2 points that relax a cluster, with the search for lower states (first steps chosen on PET-OMat-S v1.0.0, corrected to them), in the DFT code (101 atoms): 355 s on 16 vCPUs (AMD EPYC).", "r²SCAN+rVV10 single points of a cluster lifted off its slab, with the search for lower states, in the DFT code, 2 runs (5 atoms): 815 to 1,504 s each on 8 vCPUs (Intel Xeon).", "PBEsol points that relax a cluster, with the search for lower states, in the DFT code (101 atoms): 108 s on 16 vCPUs (AMD EPYC).", "rev-vdW-DF2 points that relax a cluster, with the search for lower states, in the DFT code (101 atoms): 129 s on 16 vCPUs (AMD EPYC)."]}